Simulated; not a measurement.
{"title": "Ordered monolayers of R–SH (R = 1H,1H,2H,2H-perfluorodecyl) on bare tetragonal SrTiO₃(001), SrO-ended", "method": "Plane-wave PAW DFT in VASP 6.6.1, at 0 K with no vibrations. rev-vdW-DF2 relaxed the structures, and r²SCAN+rVV10, optB88-vdW and BEEF-vdW are single points on those. The three vdW-DFs use VASP's recommended PAW datasets at 500 eV, and r²SCAN+rVV10 harder ones at 600 eV. The single points have real-space projectors, a dipole correction and on a metal a finer mesh of k-points than the relaxations. Smearing is Gaussian, of 0.15 eV on a metal and otherwise 0.03, and energies are extrapolated to none. At each density, rigid molecules with extended chains were packed from random starts, the learned potential PET-MAD-S with D3 relaxed and varied the best of those, and DFT relaxed the lowest few. The free molecule is the lowest of up to four conformers, with its chain extended. A second search on the potential began from the lowest arrangements of the heads and their protons that it had found with ethyl tails.", "known_errors": "This kind of calculation missed our marks against measured monolayers, each of which was compared at its measured density, or else at the one with the lowest energy per molecule. For 33 layers the change of work function was off by 0.5 to 0.6 eV (69 to 87%, by the functional), mostly too negative, which is about as poor as guessing one value. Only 8 of those were measured from a clean face, and there rev-vdW-DF2 was off by 0.4 eV (56%). The tilts of 22 were off by 23° (109%), mostly too large. The thicknesses of 13 were off by 18%, and the densities of 18 by 19%, both mostly too small. The energies are unchecked. A second, harder search of 55 random layers found a packing over 0.1 eV lower for 3 of them, by up to 0.3 eV (16%). It moved their changes of work function, which depend strongly on the packing, by about 0.14 eV (12%) on average, and by up to 1.6 eV. Finer k-points moved 16 layers' energies by at most 0.02 eV (0.3% on average). The layer is a perfect crystal with at most three molecules in its cell, on a flat face. So small a cell can space the heads unevenly, which overstates a layer's crowding. A real layer has disordered chains, domains and pinholes, and may rebuild the face, as thiolates do on Cu, Ag and Au by binding adatoms. The search started from the stated form of the head, with acidic protons free to move, so another form may be lower. No barrier to forming the layer, or to its falling apart, was calculated. The energies leave out the entropy that a gas loses on binding, and any solvent, so they don't by themselves say which density forms. ", "face": {"name": "bare tetragonal SrTiO₃(001), SrO-ended", "made": "The slab was cut from the bulk crystal, with 5 planes, of which the lowest 2 are held. Its back is bare and relaxed. It keeps the lattice constants of r²SCAN+rVV10, and was relaxed again in each layer's own cell.", "caveat": "This slab is the plain cut of the crystal's low-temperature form, and leaves out any reconstruction of the real face.", "known_error": "This slab is thin: with four more planes, one layer's change of work function grew by 0.29 eV (12%), and the energy moved by at most 0.05 eV (4%). "}, "molecule": {"formula": "C₁₀H₅F₁₇S", "smiles": "SCCC(F)(F)C(F)(F)C(F)(F)C(F)(F)C(F)(F)C(F)(F)C(F)(F)C(F)(F)F", "R": "1H,1H,2H,2H-perfluorodecyl"}, "equation": "R–SH → RS* + H*", "notation": "* marks what is on the face, and a negative energy is downhill from the clean face and the gas. The H* is on one of the face's anions. A tilt is from the face's normal, and the thickness runs from the clean face's highest atom to each molecule's highest, both other than H, and is averaged over the cell's molecules. The change of work function is that of the vacuum level over the face, against that under the slab. It leaves out band bending.", "layers": [{"molecules_per_nm²": 3.3, "area_per_molecule_Å²": 30.3, "molecules_in_the_cell": 1, "k_points": "3×3", "energy_of_the_equation_per_molecule_eV": {"rev-vdW-DF2": -1.9, "r²SCAN+rVV10": -2.17, "optB88-vdW": -2.39, "BEEF-vdW": -1.98}, "energy_per_area_in_rev-vdW-DF2_eV_per_nm²": -6.3, "change_of_work_function_eV": {"rev-vdW-DF2": 4.19, "r²SCAN+rVV10": 4.4, "optB88-vdW": 4.25, "BEEF-vdW": 4.34}, "tilt_of_each_tail_degrees": [29], "thickness_Å": 14.6, "gauche_bonds_within_the_cell's_tails": 0, "each_molecule's_bonds_to_the_face_Å": ["S–Sr 3.02, S–Sr 3.04"], "packings_relaxed_with_the_potential": 166, "DFT's_other_packings_above_it_eV_per_molecule": [0.03, 0.09]}, {"molecules_per_nm²": 2.2, "area_per_molecule_Å²": 45.4, "molecules_in_the_cell": 2, "k_points": "2×2", "energy_of_the_equation_per_molecule_eV": {"rev-vdW-DF2": -2.18, "r²SCAN+rVV10": -2.49, "optB88-vdW": -2.68, "BEEF-vdW": -2.19}, "energy_per_area_in_rev-vdW-DF2_eV_per_nm²": -4.8, "change_of_work_function_eV": {"rev-vdW-DF2": 1.85, "r²SCAN+rVV10": 1.99, "optB88-vdW": 1.87, "BEEF-vdW": 1.92}, "tilt_of_each_tail_degrees": [54, 58], "thickness_Å": 10.7, "gauche_bonds_within_the_cell's_tails": 1, "each_molecule's_bonds_to_the_face_Å": ["F–Sr 2.82, F–Sr 2.88, S–Sr 3.03, S–Sr 3.05", "S–Sr 3.04, S–Sr 3.08"], "packings_relaxed_with_the_potential": 388, "DFT's_other_packings_above_it_eV_per_molecule": [0.04, 0.04]}, {"molecules_per_nm²": 1.65, "area_per_molecule_Å²": 60.6, "molecules_in_the_cell": 1, "k_points": "3×2", "energy_of_the_equation_per_molecule_eV": {"rev-vdW-DF2": -2.27, "r²SCAN+rVV10": -2.64, "optB88-vdW": -2.82, "BEEF-vdW": -2.24}, "energy_per_area_in_rev-vdW-DF2_eV_per_nm²": -3.8, "change_of_work_function_eV": {"rev-vdW-DF2": 0.94, "r²SCAN+rVV10": 1.05, "optB88-vdW": 0.95, "BEEF-vdW": 0.98}, "tilt_of_each_tail_degrees": [70], "thickness_Å": 8.7, "gauche_bonds_within_the_cell's_tails": 1, "each_molecule's_bonds_to_the_face_Å": ["F–Sr 2.82, F–Sr 3.01, F–Sr 3.05, S–Sr 3.09, S–Sr 3.10"], "packings_relaxed_with_the_potential": 192, "DFT's_other_packings_above_it_eV_per_molecule": [0.02, 0.08]}], "between_the_densities": {"molecules_per_nm²_with_the_lowest_energy_per_molecule": {"rev-vdW-DF2": 1.65, "r²SCAN+rVV10": 1.65, "optB88-vdW": 1.65, "BEEF-vdW": 1.65}, "one_density_is_within_0.05_eV_of_the_lowest_in_every_method": true, "energy_of_each_added_molecule_eV": {"from 1.65 to 2.20 per nm²": {"rev-vdW-DF2": -1.9, "r²SCAN+rVV10": -2.0, "optB88-vdW": -2.3, "BEEF-vdW": -2.1}, "from 2.20 to 3.30 per nm²": {"rev-vdW-DF2": -1.3, "r²SCAN+rVV10": -1.5, "optB88-vdW": -1.8, "BEEF-vdW": -1.5}}, "note": "An added molecule's energy is a small difference between two layers, which magnifies their errors several times."}, "structure_of_one_layer": {"molecules_per_nm²": 3.3, "cell_Å": [[5.502, 0.0, 0.0], [0.0, 5.502, 0.0], [0.0, 0.0, 42.0]], "atoms_Å": ["Sr 2.75 0.00 1.19 held", "Sr 5.50 2.75 1.19 held", "O 5.50 0.00 1.00 held", "O 2.75 2.75 1.00 held", "Ti 2.75 2.75 2.92 held", "Ti 5.50 0.00 2.92 held", "O 1.31 1.44 2.95 held", "O 4.19 4.06 2.96 held", "O 4.06 1.31 2.96 held", "O 1.44 4.19 2.95 held", "Sr 5.49 2.74 4.97", "Sr 2.75 -0.01 4.97", "O 2.79 2.72 4.94", "O -0.04 0.05 4.96", "Ti 5.52 -0.01 6.85", "Ti 2.75 2.76 7.02", "O 4.02 4.27 6.94", "O 1.50 1.24 6.94", "O 1.23 4.01 6.83", "O 4.28 1.48 7.07", "Sr 2.75 -0.00 8.86", "Sr 5.54 2.78 8.87", "O 5.71 -0.21 9.00", "O 2.63 2.88 8.85", "S -1.33 1.33 11.16", "C -0.47 0.17 12.31", "C 0.40 0.92 13.32", "C 1.02 -0.06 14.31", "F 1.90 -0.92 13.66", "F 0.04 -0.86 14.87", "C 1.81 0.64 15.47", "F 1.03 1.65 15.96", "F 2.93 1.21 14.91", "C 2.24 -0.28 16.66", "F 1.11 -0.79 17.24", "F 2.99 -1.30 16.17", "C 3.06 0.46 17.79", "F 2.30 1.49 18.27", "F 4.20 0.96 17.24", "C 3.46 -0.47 19.00", "F 2.32 -1.00 19.54", "F 4.24 -1.49 18.53", "C 4.24 0.27 20.14", "F 5.38 0.80 19.62", "F 3.46 1.28 20.63", "C 4.64 -0.65 21.35", "F 5.47 -1.64 20.92", "F 3.52 -1.21 21.90", "C 5.38 0.10 22.52", "F 4.56 1.01 23.10", "F 5.74 -0.81 23.45", "F 6.49 0.73 22.08", "H 0.15 -0.55 11.74", "H -1.24 -0.41 12.83", "H -0.21 1.65 13.88", "H 1.22 1.46 12.83", "H 5.25 0.29 9.76"]}, "run_times": ["rev-vdW-DF2 relaxation of a molecule in VASP, with the learned potential PET-MAD-S choosing the steps, 2 runs (33 atoms): 560 to 885 s each on 32 vCPUs (AMD EPYC).", "single points of a molecule in VASP, in rev-vdW-DF2, optB88-vdW, BEEF-vdW (33 atoms): 979 s on 32 vCPUs (AMD EPYC).", "single points of a molecule in VASP, in r²SCAN+rVV10 (33 atoms): 434 s on 32 vCPUs (AMD EPYC).", "search over packings with the learned potential PET-MAD-S and D3, 12 runs (33 to 81 atoms): 131 to 617 s each on 16 vCPUs (AMD EPYC, Intel Xeon).", "rev-vdW-DF2 relaxation in VASP, with the learned potential PET-MAD-S choosing the steps, 11 runs (57 to 138 atoms): 473 to 11,326 s each on 32 vCPUs (AMD EPYC, Intel Xeon).", "rev-vdW-DF2 relaxation in VASP, with the learned potential PET-MAD-S choosing the steps, 4 runs (24 to 48 atoms): 525 to 1,973 s each on 16 vCPUs (AMD EPYC).", "single points in VASP, in rev-vdW-DF2, optB88-vdW, BEEF-vdW, 4 runs (57 to 138 atoms): 564 to 3,585 s each on 32 vCPUs (AMD EPYC, Intel Xeon).", "single points in VASP, in r²SCAN+rVV10, 6 runs (24 to 138 atoms): 403 to 4,076 s each on 32 vCPUs (AMD EPYC, Intel Xeon).", "single points in VASP, in rev-vdW-DF2, with spin, 3 runs (57 to 138 atoms): 265 to 2,572 s each on 32 vCPUs (AMD EPYC).", "single points in VASP, in rev-vdW-DF2, optB88-vdW, BEEF-vdW, 2 runs (24 to 48 atoms): 655 to 1,416 s each on 16 vCPUs (AMD EPYC).", "search over packings with the learned potential PET-MAD-S and D3, 6 runs (90 to 138 atoms): 509 to 1,318 s each on 32 vCPUs (AMD EPYC, Intel Xeon)."]}